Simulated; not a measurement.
{"formula": "Na3PaO4", "space_group": "Fmmm", "property": "elastic stiffness", "method": {"name": "r²SCAN, from the stresses under strains of about 1% with the atoms relaxed, at 0 K", "program": "dft", "known_error": "In our tests of r²SCAN on semiconductors and insulators without moments, the bulk modulus was typically 6% from the measured one (167 crystals), and the shear modulus 4%, mostly too high (57), but no tested crystal had Pa."}, "notes": ["The constants are the independent ones, in Voigt's notation, with x along a and y in the plane of a and b.", "The first three moduli are a polycrystal's, as Hill's means of Reuss's and Voigt's bounds, and they give the sound speeds and the Debye temperature. The hydrostatic bulk modulus is a single crystal's, in the limit of zero pressure. The minimum conductivity is Cahill's estimate of what vibrations alone would carry in the same solid fully disordered, at high temperature, and isn't the crystal's.", "An elastically stable crystal can still have unstable vibrations.", "The values leave out spin–orbit coupling.", "The remaining notes are on the crystal's structure and ground state.", "Few compounds of Pa have been made, so a missing competing phase is likelier than usual.", "Where empty 5f levels set the gap, that in r²SCAN can be far narrower than a hybrid functional's, and we haven't tested it against measurement.", "With spin–orbit coupling a gap in r²SCAN is usually too narrow, so it needn't be nearer the real one than the gap without."], "structure": {"cell": {"a": 6.709, "b": 9.566, "c": 13.48}, "sites": [["Na", "8e", 0.25, 0.25, 0], ["Na", "8f", 0.25, 0.25, 0.25], ["Na", "8i", 0, 0, 0.1151], ["Pa", "8i", 0, 0, 0.3674], ["O", "8d", 0.25, 0, 0.25], ["O", "8g", 0.2831, 0, 0], ["O", "16m", 0, 0.2128, 0.3726]], "relaxed_in": "r²SCAN", "starting_structure": "a guess, made by putting other elements into another crystal's structure, and relaxing or resizing it with learned potentials"}, "values": {"bulk_modulus_GPa": 72.8, "shear_modulus_GPa": 47.2, "young_modulus_GPa": 116, "poisson_ratio": 0.23, "elastically_stable": true, "elastic_constants_GPa": {"C11": 151, "C12": 41.9, "C13": 65.6, "C22": 82.0, "C23": 35.1, "C33": 192, "C44": 49.7, "C55": 50.4, "C66": 48.7}, "density_g_per_cm3": 5.59, "hydrostatic_bulk_modulus_GPa": 66.6, "bulk_modulus_bounds_GPa": [66.6, 78.9], "shear_modulus_bounds_GPa": [45.7, 48.6], "universal_anisotropy_index": 0.5, "bulk_over_shear_modulus": 1.54, "young_moduli_along_x_y_z_GPa": [117, 68.6, 160], "linear_compressibilities_along_x_y_z_per_TPa": [2.88, 9.68, 2.45], "longitudinal_sound_speed_km_per_s": 4.93, "transverse_sound_speed_km_per_s": 2.91, "mean_sound_speed_km_per_s": 3.22, "debye_temperature_K": 402, "minimum_lattice_thermal_conductivity_W_per_m_K": 1.1}, "ground_state": {"method": "r²SCAN", "program": "dft", "energy_above_hull_meV_per_atom": 0, "magnetic_order": "none"}, "run_times": {"this_property": ["r²SCAN relaxation in a fixed cell for the elastic constants, 7 runs (16 atoms, 5×5×5 k-mesh): from 8 s (1 step) to 30 s (6 steps) on 16 vCPUs, summing to 2.2 min."]}}